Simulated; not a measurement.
{"material": "I4₁/a BaWO₄(001) on F-43m InP(100)", "family": "junctions of semiconductors and insulators", "design": {"substrate": "InP", "film": "BaWO4", "fit": 1}, "method": "One abrupt interface between two stoichiometric slabs in vacuum, at 0 K, with the film strained to the substrate. Indices are on the axes of each space group's standard setting. Each crystal was relaxed beforehand in r²SCAN+rVV10 in VASP. The learned potential PET-MAD ranked its faces and endings, and with D3 chose the arrangement, and but for magnetic metals and some other magnets set the film's thinning and inner displacements and each slab's far face, which DFT holds as they are. r²SCAN+rVV10 in our DFT code (PAW, 480 eV, dipole correction) relaxed up to 6 Å on each side of the interface, and the same atoms of each slab alone, for up to three pairs of endings. The values are those of the pair with the highest work of separation less the cost of its two cuts, which is the potential's less what the bare slabs gain in DFT. Band edges are those of the unstrained bulk crystals in HSE06, plus any spin–orbit shift from r²SCAN in VASP, lined up by the atoms' potentials in each slab's middle, and followed to the interface along any field there.", "check_against_measurements": {"summary": "The valence offsets were compared with published measurements on 103 pairs, whatever face was measured, and the conduction offsets on 40, many of them derived from measured gaps. They were 0.91 and 0.93 eV off (root mean square). Half of the valence offsets were within 0.38 eV, but 19 missed by over 1 eV, and the worst by 3.9 eV. Sorted afterwards, those with a face that is said to be made neutral by a partly filled plane, or with a warning of a field, did no better than predicting no change, and those with a gap of over 6 eV were about 1.2 eV off. The work and the dipole are unchecked. About a fifth of the library was added after this comparison: most of its magnets, ordered alloys and semimetals, every crystal of over 24 atoms, and those with Pr, Nd or a noble gas.", "properties": {"valence offset": {"bar": "missed, with a mean error in a change of 0.92 eV, against a bar of 0.35 and 1.76 for predicting no change", "least_change_taken_as_resolved": "0.95 eV"}, "conduction offset": {"bar": "missed, with a mean error in a change of 0.70 eV, against a bar of 0.35 and 1.42 for predicting no change", "least_change_taken_as_resolved": "0.95 eV"}}}, "known_limit": "Our DFT code often warns that a k-mesh, which is shifted off Γ, lacks the crystal's symmetry. For 107 bulk crystals with that warning, the HSE06 gaps were within 0.1 eV of VASP's. Its effect on the slabs is untested.", "warnings": ["Nothing tests how far the two crystals would react in time, or whether this interface could be grown. Other faces, endings or oxygen contents can give very different values."], "caution": "Some of these results are doubtful; see the notes after them.", "substrate": {"formula": "InP", "space_group": "F-43m", "lattice_lengths_A": [5.886, 5.886, 5.886], "face": "(100)", "cells_in_the_ending": 2, "outer_planes_before_relaxing": "In, P₂ at 1.5 Å, In₂ at 2.9 Å", "on_the_relaxed_bare_face": "each element's outermost atom lies at a depth of 0.0 Å for In and 0.3 Å for P", "hse06_gap_eV": 1.38, "r2scan_rvv10_gap_without_spin_orbit_coupling_eV": 1.06, "spin_orbit_coupling_included": true, "bare_ionisation_energy_eV": 5.14, "bare_electron_affinity_eV": 3.76}, "film": {"formula": "BaWO4", "space_group": "I4_1/a", "lattice_lengths_A": [5.609, 5.609, 12.56], "face": "(001)", "cells_in_the_ending": 1, "outer_planes_before_relaxing": "O₂, BaW at 1.0 Å, O₂ at 2.0 Å", "on_the_relaxed_bare_face": "each element's outermost atom lies at a depth of 0.0 Å for O, 0.9 Å for Ba and 1.0 Å for W", "note": "The lattice lengths are the unstrained crystal's, and the bare levels the strained film's.", "hse06_gap_eV": 6.22, "r2scan_rvv10_gap_without_spin_orbit_coupling_eV": 5.19, "spin_orbit_coupling_included": true, "bare_ionisation_energy_eV": 8.04, "bare_electron_affinity_eV": 1.82}, "fit": "1 cell of BaWO₄(001) on 2 of InP(100), with [010] along [001], in 34.6 Å² and 68 atoms; the film is strained by +4.9% and +4.9% in the plane and −5.8% along its normal", "values": {"valence_offset_eV": -3.78, "conduction_offset_eV": 1.05, "work_of_separation_J_per_m2": 0.81, "shortest_distance_across_A": 2.37, "interface_dipole_eV": -0.88, "alignment": "straddling (type I), with the lower conduction edge in InP and the higher valence edge in InP"}, "standard_errors": {}, "definitions": {"valence_offset_eV": "The film's valence edge less the substrate's.", "conduction_offset_eV": "The film's conduction edge less the substrate's.", "work_of_separation_J_per_m2": "The energy to part the interface into two relaxed slabs, with the film still strained.", "shortest_distance_across_A": "The shortest distance between an atom of the substrate and one of the film.", "interface_dipole_eV": "How far joining raises the film's levels against the substrate's, from where a common vacuum level puts them."}, "search": ["the learned potential PET-MAD, with D3's dispersion, relaxed 32 placings of 2 pairs of endings, and has a work of separation of 0.87 J/m² for this one", "InP(100) is made neutral by a partly filled outer plane, and ends, before relaxing and in 2 cells of its face, in In, P₂ at 1.5 Å, In₂ at 2.9 Å", "BaWO₄ ends, before relaxing and in one cell of its face, in O₂, BaW at 1.0 Å, O₂ at 2.0 Å"], "other_endings": ["in the same DFT with InP ending in P, In₂ at 1.5 Å, P₂ at 2.9 Å, which ranks 0.54 J/m² behind: valence offset −2.40 eV, conduction offset +2.44 eV, dipole −0.94 eV and work of separation 0.62 J/m², with a bare ionisation energy of 6.59 eV for InP and O–In nearest across (its joined cell's furthest atom, of O, moved 0.62 Å; less sure, for states deep in a bare slab's gap)"], "bonding": "shortest distance across 2.37 Å (O–In, the film's atom first); contacts within 1.17 times their covalent radii and 0.7 Å of both atoms' shortest: O–In 5.8 per nm² at 2.37 Å, Ba–P 5.8 per nm² at 3.49 Å", "structure": {"cell_A": [[4.162, 4.162, 0.0], [-4.162, 4.162, 0.0], [0.0, 0.0, 53.76]], "symbols": "In P P In In P P In In P P In In P P In In P P In In P P In In P P In In P P In O O Ba W O O O O Ba W O O O O Ba W O O O O Ba W O O O O Ba W O O O O Ba W O O", "substrate_atoms": 32, "positions_from_the_learned_potential_A": [[-0.0, 0.0, 7.03], [0.0, 5.95, 7.23], [0.0, 2.39, 7.24], [-2.08, 6.24, 8.79], [2.08, 6.24, 8.79], [-2.09, 4.16, 10.28], [2.09, 4.16, 10.28], [-0.0, 0.0, 11.74], [0.0, 4.16, 11.74], [-0.0, 6.24, 13.21], [0.0, 2.08, 13.21], [2.08, 2.08, 14.68], [-2.08, 2.08, 14.68], [-2.08, 4.16, 16.16], [2.08, 4.16, 16.16], [-0.0, 0.0, 17.63], [0.0, 4.16, 17.63], [-0.0, 6.24, 19.1], [0.0, 2.08, 19.1], [2.08, 2.08, 20.57], [-2.08, 2.08, 20.57], [-2.08, 4.16, 22.04], [2.08, 4.16, 22.04], [-0.0, 0.0, 23.51], [0.0, 4.16, 23.51], [-0.04, 6.23, 24.96], [0.04, 2.09, 24.96], [2.08, 2.08, 26.54], [2.08, 6.24, 26.37], [-2.38, 4.06, 27.95], [2.38, 4.26, 27.95], [0.0, 4.16, 28.47], [1.44, 3.92, 46.73], [-1.45, 4.39, 46.72], [-0.0, 8.32, 45.8], [-0.01, 4.15, 45.74], [0.31, 5.69, 44.83], [-0.31, 2.6, 44.83], [-2.44, 4.77, 43.81], [2.43, 3.53, 43.81], [2.08, 6.24, 42.85], [-2.08, 6.23, 42.84], [0.62, 2.41, 41.85], [-0.62, 5.9, 41.85], [-2.7, 3.82, 40.87], [2.7, 4.49, 40.86], [-0.0, 4.15, 39.88], [0.0, 8.31, 39.88], [0.34, 1.45, 38.89], [-0.33, 6.85, 38.89], [1.74, 4.77, 37.9], [-1.75, 3.53, 37.91], [-2.08, 6.24, 36.92], [2.08, 6.23, 36.92], [0.62, 6.57, 35.93], [-0.62, 1.74, 35.94], [1.46, 3.82, 34.95], [-1.46, 4.49, 34.94], [0.0, 8.32, 34.01], [-0.0, 4.15, 33.97], [0.38, 5.58, 32.96], [-0.38, 2.71, 32.97], [-2.5, 4.79, 31.88], [2.5, 3.51, 31.89], [2.08, 6.24, 30.94], [-2.08, 6.24, 30.92], [0.57, 2.52, 30.03], [-0.57, 5.8, 30.03]], "relaxed_positions_A": [[-0.0, 0.0, 7.03], [0.0, 5.95, 7.23], [0.0, 2.39, 7.24], [-2.08, 6.24, 8.79], [2.08, 6.24, 8.79], [-2.09, 4.16, 10.28], [2.09, 4.16, 10.28], [0.0, 0.0, 11.74], [0.0, 4.16, 11.74], [0.0, 6.24, 13.21], [0.0, 2.08, 13.21], [2.08, 2.08, 14.68], [-2.08, 2.08, 14.68], [-2.08, 4.16, 16.16], [2.08, 4.16, 16.16], [0.0, 0.0, 17.63], [0.0, 4.16, 17.63], [0.0, 6.24, 19.1], [0.0, 2.08, 19.1], [2.08, 2.08, 20.57], [-2.08, 2.08, 20.57], [-2.08, 4.16, 22.04], [2.08, 4.16, 22.04], [0.0, 0.0, 23.51], [0.0, 4.16, 23.51], [-0.04, 6.23, 24.98], [0.04, 2.09, 24.98], [2.08, 2.08, 26.54], [2.08, 6.24, 26.39], [-2.39, 4.07, 27.99], [2.39, 4.25, 27.99], [0.0, 4.16, 28.46], [1.44, 3.92, 46.67], [-1.45, 4.4, 46.66], [-0.0, 8.32, 45.74], [-0.01, 4.15, 45.67], [0.31, 5.7, 44.76], [-0.31, 2.61, 44.77], [-2.44, 4.77, 43.74], [2.43, 3.53, 43.75], [2.08, 6.24, 42.78], [-2.08, 6.23, 42.77], [0.62, 2.41, 41.79], [-0.62, 5.9, 41.79], [-2.7, 3.82, 40.8], [2.7, 4.49, 40.8], [-0.0, 4.16, 39.81], [0.0, 8.32, 39.81], [0.34, 1.45, 38.83], [-0.33, 6.85, 38.83], [1.74, 4.77, 37.84], [-1.75, 3.53, 37.84], [-2.08, 6.24, 36.85], [2.08, 6.24, 36.86], [0.62, 6.58, 35.87], [-0.62, 1.74, 35.87], [1.46, 3.82, 34.88], [-1.46, 4.49, 34.88], [0.0, 8.32, 33.9], [0.0, 4.16, 33.9], [0.37, 5.6, 32.9], [-0.37, 2.72, 32.9], [-2.46, 4.79, 31.89], [2.46, 3.52, 31.9], [2.08, 6.24, 30.85], [-2.08, 6.24, 30.92], [0.58, 2.48, 30.02], [-0.58, 5.84, 30.02]], "largest_force_eV_per_A": 0.039}, "notes_on_the_results": {"warnings": ["InP's bare levels, and so the dipole, are those of its partly filled plane, and may be far from a real surface's. So may the line-up, where the crystals hardly bond.", "In the slab of BaWO₄, the elements' potentials have shifted from the bulk's by amounts that differ by 0.46 eV, and their mean places its edges."]}, "run_times": ["structure search with the learned potential PET-MAD and D3 (68 atoms): 150 s on 16 vCPUs (AMD EPYC).", "r²SCAN+rVV10 potentials and edges of a bulk crystal in our DFT code, 2 runs (2 to 12 atoms): 6 to 13 s each on 16 vCPUs (AMD EPYC, Intel Xeon).", "HSE06 band edges of a bulk crystal in our DFT code, 2 runs (2 to 12 atoms): 19 to 25 s each on 16 vCPUs (Intel Xeon).", "r²SCAN+rVV10 relaxation of a slab in our DFT code, 5 runs (32 to 68 atoms): 33 to 392 s each on 16 vCPUs (AMD EPYC).", "r²SCAN+rVV10 single point of a slab in our DFT code, 5 runs (32 to 68 atoms): 17 to 54 s each on 16 vCPUs (AMD EPYC)."]}